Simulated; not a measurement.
{"property": "local vibrational modes of a defect", "host": "β-Si₃N₄", "formula": "Si3N4", "defect": "an interstitial C", "symbol": "C_i", "charge": "-2", "space_group_of_the_host": "P6_3/m", "series": ["Local modes of an interstitial atom in β-Si₃N₄", "Local modes of C_i in β-Si₃N₄, by charge", "Local modes of C_i(-2) across hosts"], "method": "Every value is calculated by DFT, and not measured, in the plane-wave PAW program VASP 6.6.1, and is in the meta-GGA r²SCAN unless it's under another method's name. The cell has 84 sites, on the lattice of r²SCAN in our DFT code, with one mean-value k-point, a cutoff of 500 eV and the PAW files C_GW_new, N_GW_new and Si. Its charge has a uniform background, and its forces no correction for that. Each run began with a rough one in PBEsol, from neutral atoms, whose mismatch in charge can set off a BRMIX warning there. The form and spin that it starts from were the lowest at this charge in HSE06, in a search of many sites, shapes and spins in our DFT code, in which this charge is stable for some Fermi levels. That leaves out states whose carrier spreads into the host's bands. Such a search misses a lower form in about 4% of cases. r²SCAN relaxed that start, and moved the light atom (C#1) by ±0.02 Å along three axes. The other force constants began as the perfect supercell's in r²SCAN, with guessed springs for new bonds. Those that a local mode needs were then calculated, by further moves along it, until at least 95% of it lay along calculated moves. That analysis is by our own code. To compare methods, the screened hybrid HSE06 and the GGAs PBEsol and RPBE were each set to relax the defect in that cell, and to move one light atom there along its stiffest axis. As a check, r²SCAN did the same in a larger cell, of 168 sites. All keep that one lattice. Each method's own would change its values. There is no dispersion term, spin–orbit coupling, temperature or zero-point expansion of the lattice.", "lab_check": "For modes of heavier atoms, r²SCAN passed a check against 45 measured lines in semiconductors, with none in an oxide. It found no mode for one. Its harmonic values of the rest were 2.0% off on average and 9% at worst, and its changes between defects in one host were 8% off, with the right sign in 269 of the 270 that were over 3%. HSE06 was about 2% off, and PBEsol and RPBE 3 to 4% too low. Over both H and heavier atoms, 45 isotope shifts were 4.6% off. Most of the measured lines were read in abstracts, reviews and tables, and no mode in a gap of the host's bands was among them.", "known_error": "In 95 defects in oxides, nitrides and other crystals with wide gaps, a cell of about twice this size changed local modes by 0.5% on average and 2.6% at most, but for one that relaxed otherwise. A 2×2×2 k-mesh changed those of about 120 defects by 0.2% on average and 3% at most. Harder PAW files at 950 eV changed 115 defects' modes by 0.5% on average and 7% at most. Moving every atom changed three defects' by at most 0.2%. A mode near a band's edge can count as local in one cell and not in another, and one can be missed if it's weakly localised, above all in a gap, or if it lies mostly on a displaced neighbour. Under 1,000 cm⁻¹ HSE06's values, which come from its forces, are now and then rough. ", "definitions": "A local mode here lies outside the perfect crystal's phonon bands (over 1% above their top, or in a gap and 2.5% clear of them), and has at least 30% of its kinetic energy on the light atoms and their neighbours. The defect's other atoms may have modes of their own, which are given apart, and only where they were calculated and lie over 2% above the bands. The point group is that of the atoms within about 3 Å of the defect, to 0.05 Å. Modes that it makes degenerate are given as one, at their mean, since the cell's shape and its k-points can split them, and can lower the point group too. Wavenumbers are harmonic unless they're called anharmonic, and are for each element's commonest isotope. Whether a mode shows in infrared absorption or Raman scattering isn't calculated. A light atom's force constants and own wavenumbers are with every other atom held, along its three principal axes, and aren't lines of a spectrum. Its quartiles are those of the wavenumbers among which its kinetic energy along that axis is shared once all atoms move. Inside the host's bands these are rough, since they rest mostly on the perfect crystal's force constants, and are no sharp lines. A small v is a vacancy.", "structure_in_r²SCAN": {"shape": "One N lies between the sites, with 1 C at 1.50 Å, 3 Si at 1.76 to 2.04 Å and 1 N at 2.23 Å. One C lies on a 3-fold site of N, with 1 N at 1.50 Å and 3 Si at 1.80 to 1.83 Å. Those two atoms are 1.50 Å apart.", "point_group": "C1", "atoms_Å": {"C#1": "0.000 0.000 0.000", "N#2": "-1.391 -0.014 0.566", "Si#3": "0.145 0.973 -1.504", "Si#4": "0.113 0.980 1.514", "Si#5": "0.347 -1.798 0.014", "N#6": "-3.295 -0.501 1.618"}, "largest_force_left_eV/Å": 0.007}, "electrons_in_r²SCAN": {"net_spin_μB": 0, "least_gap_within_one_spin_at_the_k_point_eV": 4.33, "energies_of_other_net_spins_above_it_unrelaxed_eV": {"2 μB": 4.44}}, "top_of_the_host's_phonon_bands_in_r²SCAN": "1121 cm⁻¹, from the force constants of a perfect cell of 168 sites. Those lack the long-range field of the longest longitudinal optical waves, which may lie higher, or in a gap. Without that field a gap among the optical bands can also close, and a mode in it then isn't listed.", "local_modes": "In r²SCAN none was found about C#1, whose motion is shared among the host's own modes, or only weakly localised.", "light_atoms_in_r²SCAN": [{"atom": "C#1", "neighbours_Å": {"N#2": 1.502, "Si#3": 1.797, "Si#4": 1.807, "Si#5": 1.831}, "principal_axes": [{"axis": "-0.03 -0.87 0.50", "force_constant_eV/Å²": 38.6, "own_wavenumber_cm⁻¹": 935, "quartiles_cm⁻¹": [950, 1000, 1030]}, {"axis": "-0.24 0.49 0.84", "force_constant_eV/Å²": 35.2, "own_wavenumber_cm⁻¹": 893, "quartiles_cm⁻¹": [860, 940, 1050]}, {"axis": "0.97 0.10 0.22", "force_constant_eV/Å²": 20.4, "own_wavenumber_cm⁻¹": 681, "quartiles_cm⁻¹": [540, 570, 870]}]}], "own_wavenumber_of_C#1_along_its_stiffest_axis": {"by_method_cm⁻¹": {"r²SCAN": 935, "HSE06": 932, "PBEsol": 913, "RPBE": 925, "r²SCAN in the larger cell": 934}, "methods'_range_as_%_of_their_mean": 2.4}, "bonds_by_method_Å": {"C#1–N#2": {"r²SCAN": 1.502, "HSE06": 1.482, "PBEsol": 1.488, "RPBE": 1.505, "r²SCAN in the larger cell": 1.501}}, "host_crystal": {"primitive_cell_Å": ["0.0000 0.0000 -2.9061", "3.8027 -6.5865 0.0000", "-7.6055 0.0000 0.0000"], "supercell_matrices": {"84 sites": [[2, 1, 0], [2, -1, -1], [-2, 0, -1]]}}, "run_times": ["r²SCAN relaxation, force constants and local modes, in VASP, in the small cell (85 atoms): 1,651 s on 16 vCPUs (AMD EPYC).", "HSE06 relaxation and displacements, in VASP, in the small cell (85 atoms): 1,228 s on 16 vCPUs (AMD EPYC).", "PBEsol relaxation and displacements, in VASP, in the small cell (85 atoms): 146 s on 16 vCPUs (Intel Xeon).", "RPBE relaxation and displacements, in VASP, in the small cell (85 atoms): 138 s on 16 vCPUs (Intel Xeon).", "r²SCAN relaxation and displacements, in VASP, in the main cell (169 atoms): 2,318 s on 16 vCPUs (AMD EPYC).", "r²SCAN single point at another spin, in VASP, in the small cell (85 atoms): 79 s on 16 vCPUs (AMD EPYC)."]}